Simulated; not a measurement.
{"material": "amorphous Ga₁₂Ge₇Te₈₁", "family": "chalcogenide glasses", "design": {"Ge": 7, "As": 0, "Sb": 0, "Si": 0, "Ga": 12, "chalcogens": {"Te": 100}}, "nominal_atomic_percent": {"Ga": 12, "Ge": 7, "Te": 81.0}, "method": "One small cell of this glass, which a learned potential quenched from the melt. r²SCAN-D3 in the DFT code relaxed the atoms without spin, in a cell whose volume the potential had set, and HSE06 was run on the result. A gap lies between a cell's highest filled and lowest empty levels at Γ. The gap without tail states leaves about four orbitals per hundred atoms out of each band. The formation energy is from the elements' crystals, with no correction. The quench is many orders of magnitude faster than any real melt's, and the glass has no hydrogen or pores, so a deposited film may be denser or lighter. This composition may crystallise or unmix when it is really melted. In tests r²SCAN-D3 lowered the potential's resting cells by 20 to 75 meV/atom, so the potential's structures are approximate.", "check_against_measurements": "None of these values has been checked against measurements.", "atoms_in_the_cell": {"Ga": 10, "Ge": 6, "Te": 67}, "shows_crystalline_order": false, "formation_energy_ev_per_atom": -0.015, "r2scan_gap_ev": 0.153, "r2scan_gap_without_tail_states_ev": 0.689, "hse06_gap_ev": 0.242, "hse06_gap_without_tail_states_ev": 0.909, "relaxation": {"converged": true, "steps": 18, "energy_change_ev": -1.791, "largest_force_left_ev_per_angstrom": 0.049}, "structure_from_the_learned_potential": {"cubic_cell_side_angstrom": 14.327, "positions_angstrom": {"Ga": [[4.105, 11.784, 3.041], [1.682, 13.829, 1.158], [3.059, 4.787, 12.119], [0.279, 3.833, 14.124], [9.193, 1.999, 5.305], [9.336, 11.251, 12.721], [2.969, 8.705, 11.514], [2.749, 9.499, 5.439], [7.487, 5.464, 6.647], [2.367, 2.414, 4.289]], "Ge": [[11.267, 7.684, 13.11], [11.31, 12.521, 7.662], [9.276, 9.248, 1.407], [3.241, 13.622, 11.87], [8.252, 10.989, 9.036], [4.157, 0.598, 8.477]], "Te": [[0.845, 5.879, 5.144], [13.546, 3.258, 11.746], [1.174, 4.582, 10.327], [9.082, 8.668, 11.97], [7.587, 7.637, 0.202], [2.903, 9.999, 1.394], [4.316, 14.015, 1.618], [11.663, 7.339, 3.794], [1.458, 8.985, 7.695], [2.564, 12.079, 5.073], [2.771, 2.847, 13.935], [5.371, 5.358, 11.035], [7.949, 12.66, 11.027], [12.251, 11.884, 3.463], [1.36, 3.145, 6.62], [11.88, 11.887, 12.444], [4.803, 12.401, 8.127], [1.588, 8.235, 3.432], [4.936, 5.931, 6.319], [8.423, 11.625, 0.827], [4.958, 4.396, 1.323], [12.012, 13.574, 0.287], [0.517, 11.484, 1.435], [8.277, 4.023, 8.714], [6.397, 10.727, 3.597], [11.391, 6.051, 9.721], [13.029, 7.727, 11.188], [6.846, 4.121, 13.038], [7.892, 1.471, 7.644], [13.182, 2.98, 1.831], [9.461, 4.585, 11.904], [10.795, 10.373, 9.018], [1.574, 0.742, 8.128], [13.214, 6.398, 7.501], [2.862, 7.006, 13.628], [8.22, 0.653, 13.608], [8.754, 7.698, 7.272], [5.1, 2.562, 6.924], [5.254, 9.993, 11.666], [9.232, 8.671, 3.941], [4.635, 1.153, 4.476], [0.947, 10.339, 11.725], [12.227, 2.239, 8.208], [4.571, 12.038, 13.502], [10.874, 1.384, 13.196], [10.648, 0.233, 9.247], [10.026, 12.338, 5.344], [8.537, 0.305, 3.405], [6.895, 8.728, 9.083], [13.841, 12.406, 7.123], [11.194, 5.471, 5.792], [8.372, 4.346, 4.413], [11.821, 1.79, 5.526], [0.436, 0.989, 3.044], [2.094, 12.181, 9.965], [11.867, 9.167, 0.821], [3.138, 7.408, 9.213], [6.201, 6.657, 2.436], [1.09, 0.27, 13.03], [13.28, 10.231, 5.475], [5.288, 8.708, 5.403], [7.969, 2.299, 1.541], [4.792, 1.162, 10.928], [7.418, 12.346, 6.926], [10.944, 5.291, 14.133], [0.26, 6.455, 0.19], [2.705, 4.739, 3.14]]}}, "structure_relaxed_by_dft": {"cubic_cell_side_angstrom": 14.327, "positions_angstrom": {"Ga": [[4.019, 11.719, 2.909], [1.536, 13.813, 1.002], [2.929, 4.777, 12.083], [0.263, 3.774, 14.207], [9.318, 2.247, 5.308], [9.174, 11.156, 12.606], [2.724, 8.743, 11.67], [2.947, 9.439, 5.458], [7.548, 5.638, 6.668], [2.364, 2.197, 4.174]], "Ge": [[10.965, 7.689, 13.144], [11.701, 12.562, 7.701], [9.026, 9.349, 1.477], [3.479, 13.523, 11.827], [8.363, 11.083, 8.904], [4.275, 0.383, 8.485]], "Te": [[1.101, 5.988, 5.645], [13.528, 3.161, 11.858], [0.977, 4.74, 10.382], [8.81, 8.583, 12.003], [6.88, 7.952, 0.593], [2.652, 9.965, 1.462], [4.13, 14.0, 1.587], [11.63, 7.426, 3.54], [1.799, 9.239, 7.868], [2.836, 12.047, 5.181], [2.809, 2.839, 13.915], [5.221, 5.117, 10.916], [7.727, 12.584, 10.909], [12.266, 11.811, 3.535], [1.931, 2.806, 6.752], [11.689, 11.814, 11.963], [5.072, 12.206, 8.133], [1.681, 8.058, 3.642], [5.005, 6.029, 6.505], [8.537, 11.796, 0.754], [4.502, 4.448, 1.324], [12.058, 13.614, 14.055], [0.321, 11.448, 1.251], [8.442, 4.075, 8.622], [6.408, 10.969, 3.447], [11.368, 5.824, 9.783], [12.891, 7.455, 11.36], [6.663, 4.266, 13.14], [7.942, 1.565, 7.553], [13.106, 2.744, 1.784], [9.316, 4.6, 11.833], [10.892, 10.372, 8.927], [1.665, 0.457, 8.334], [13.433, 7.045, 7.328], [2.784, 6.954, 13.676], [8.026, 0.648, 13.638], [9.05, 7.659, 7.467], [5.003, 2.418, 6.933], [5.153, 9.724, 11.769], [9.225, 8.787, 4.004], [4.677, 1.011, 4.174], [0.991, 10.684, 11.947], [12.337, 2.304, 8.407], [4.909, 11.928, 13.378], [10.576, 1.423, 12.979], [11.214, 0.009, 9.572], [10.3, 12.778, 5.401], [9.085, 0.559, 3.315], [6.834, 8.948, 8.719], [14.132, 11.996, 6.926], [11.226, 5.871, 5.853], [8.623, 4.624, 4.48], [11.931, 2.021, 5.738], [0.33, 0.809, 3.001], [2.471, 11.973, 9.947], [11.628, 9.218, 0.782], [2.971, 7.278, 9.448], [5.854, 6.889, 2.893], [1.206, 0.138, 12.793], [13.083, 9.912, 5.379], [5.573, 8.71, 5.231], [7.563, 2.163, 1.539], [4.873, 1.212, 10.874], [7.608, 12.377, 6.725], [10.521, 5.371, 14.239], [0.194, 6.411, 0.189], [2.365, 4.604, 3.166]]}}, "run_times": ["a learned potential's quench at 0.5 K/ps in LAMMPS, 4 melts to a run, 4 runs (400 atoms): 5,842 to 6,575 s each on 4 vCPUs (AMD EPYC).", "a learned potential's quench of 6 small cells in LAMMPS (82 atoms): 276 s on 4 vCPUs (AMD EPYC).", "r²SCAN-D3 relaxation, 6 runs (80 to 83 atoms): 205 to 548 s each on 16 vCPUs (AMD EPYC, Intel Xeon).", "r²SCAN-D3 single point, 6 runs (80 to 83 atoms): 10 to 19 s each on 16 vCPUs (AMD EPYC, Intel Xeon).", "HSE06 single point, 6 runs (80 to 83 atoms): 30 to 163 s each on 16 vCPUs (AMD EPYC, Intel Xeon)."]}